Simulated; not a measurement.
{"title": "Diffusion of He through VSi₂, as an interstitial", "series": ["He in silicides, between the sites", "Light impurities in VSi₂, between the sites"], "method": "Plane-wave PAW DFT in VASP 6.6.1, in a neutral periodic cell of the ideal crystal, of fixed size, with no spin–orbit coupling. The supercells have no spin, though PBEsol tested the guest's main structures for a moment. The learned potentials PET-MAD-S 1.6 and PET-OMAD-S 1.0 proposed structures and shaped the optimiser's steps, and give none of the values. r²SCAN relaxed them with quicker settings: a coarse 2×2×2 k-mesh, a smearing of 0.2 eV, a cutoff of 400 eV, and softer PAW datasets, some with fewer semicore shells. Those also gave the guest's force constants, by central differences with the host held still. Its final energies are single points at 500 eV, with the recommended or harder datasets, on a 5×4×4 mesh in the coarse mesh's density (Harris's energy), extrapolated from a smearing of 0.1 eV to none. For those each structure was given any symmetry that it had within 0.1 Å, and stretched to those datasets' lattice, which was relaxed at 800 eV. r²SCAN+rVV10, PBEsol and RPBE gave single points at those structures on the coarse mesh, stretched to each one's own lattice (for r²SCAN+rVV10 only to first order, by the pressure), and take r²SCAN's correction for the mesh and its force constants. Each relaxed its own gases and elements.", "search": "Between them the potentials found 12 forms and tried 85 paths. r²SCAN's runs on those that could matter numbered 21 for single points, 3 for relaxations and 3 for searches for saddles. Each new saddle that converged was followed down to its ends. Twenty random cases were searched again, harder and from another seed but with the same potentials. They gave no path that was over 0.02 eV (1%) lower. The guest may push out a host atom that stays near, but the crystal has no other defect. In a real film, grain boundaries are often much faster than the lattice.", "definitions": "A migration barrier is the highest saddle of the lowest path found on which the guest can travel without end in those directions, over its lowest form. Directions are on the conventional cell's three axes. The diffusivity is a lone interstitial's, from harmonic transition-state theory for each hop found, summed over the crystal's network of them. It counts only the guest's own vibrations, and leaves out the host's, tunnelling, recrossing, expansion, melting and changes of phase. The theory fails where a barrier is under a few kT, and an error of 0.1 eV is 0.75 decades at 400 °C. The activation energy and D₀ are those of the tangent to ln D against 1/kT. The permeability is the interstitials' steady flux times a film's thickness, with 1 bar of each named gas on one side and no guest on the other. It assumes a dilute solution, surfaces in equilibrium with the gases, and that no compound of the guest forms, so under a reactive gas it's only a coefficient, to be scaled down to the guest's real activity. A relaxation volume is the defect's swelling of the crystal at a fixed shape: the rise in the cell's pressure times its volume, over the bulk modulus for an even scaling of the perfect crystal. A free crystal's can differ much where the crystal is anisotropic or its atoms shift under pressure, and a small one even in sign. The strain energy is roughly what the even swelling would release, and hasn't been taken off.", "known_errors": "We found no sound measurement for this sort of guest and host, so these values are unchecked. In tests, a still finer mesh moved barriers by up to 0.04 eV (3%) in eight cases, harder datasets at 600 eV by up to 0.01 eV (1%) in six, and a self-consistent density by as much in five. The fine mesh's own correction can be 0.2 eV (about 10%), so the path that the coarse one chose may not be quite the lowest. The cell's size wasn't tested. Relaxation volumes come from the coarse mesh, and were up to 12% off for five interstitials, and probably about 20% for copper's vacancy, though one doubtful test gave 50%. A hop that seemed to lie well under the highest had only one single point, which can miss its top.", "doubts": ["Some of these results are doubtful; see the notes after them."], "host": {"name": "VSi₂", "structure": "CrSi₂ type", "space_group": "P6_222 (180)", "r²SCAN lattice constants, Å": [4.532, 4.532, 6.327], "r²SCAN bulk modulus, under a uniform stretch with no relaxation, GPa": 189, "supercell": "162 sites, about 13 Å or more from their images", "formation energy, eV per atom": {"r²SCAN": -0.46, "r²SCAN+rVV10": -0.49, "PBEsol": -0.59, "RPBE": -0.45}, "r²SCAN mean Bader charges, e": {"V": 0.86, "Si": -0.43}}, "traps": "In r²SCAN, the Si vacancy binds this guest by 3.22 eV. In r²SCAN, the V vacancy binds this guest by 3.76 eV. With vacancies in equilibrium, r²SCAN has at most about 10^-8 of the guests as interstitials at 400 °C. So a measured diffusivity would be that much lower, unless the guest moves faster with vacancies, which wasn't calculated. Such traps lower the effective diffusivity, but not the steady permeation by interstitials.", "values": {"migration barrier along [0 0 1], eV": {"static": {"r²SCAN": 0.11, "r²SCAN+rVV10": 0.12, "PBEsol": 0.13, "RPBE": 0.08}, "with zero-point energies": {"r²SCAN": 0.09, "r²SCAN+rVV10": 0.09, "PBEsol": 0.1, "RPBE": 0.06}}, "migration barrier in all three dimensions, eV": {"static": {"r²SCAN": 0.35, "r²SCAN+rVV10": 0.36, "PBEsol": 0.34, "RPBE": 0.3}, "with zero-point energies": {"r²SCAN": 0.33, "r²SCAN+rVV10": 0.34, "PBEsol": 0.31, "RPBE": 0.27}}, "agreement": "r²SCAN, r²SCAN+rVV10, PBEsol and RPBE put the lowest static barrier from 0.08 to 0.13 eV, a spread of 45% of r²SCAN's value.", "diffusivity in the fastest direction": {"direction, in r²SCAN at 400 °C": "along [0 0 1]", "log₁₀ D, with D in m²/s": {"100 °C": {"r²SCAN": -7.8, "r²SCAN+rVV10": -7.9, "PBEsol": -7.9, "RPBE": -7.4}, "400 °C": {"r²SCAN": -7.3, "r²SCAN+rVV10": -7.3, "PBEsol": -7.3, "RPBE": -7.0}, "800 °C": {"r²SCAN": -7.0, "r²SCAN+rVV10": -7.1, "PBEsol": -7.0, "RPBE": -6.9}}, "activation energy at 400 °C, eV": {"r²SCAN": 0.09, "r²SCAN+rVV10": 0.09, "PBEsol": 0.1, "RPBE": 0.05}, "log₁₀ D₀ at 400 °C, with D₀ in m²/s": {"r²SCAN": -6.6, "r²SCAN+rVV10": -6.6, "PBEsol": -6.6, "RPBE": -6.6}}, "diffusivity in the slowest direction": {"direction, in r²SCAN at 400 °C": "within the (0 0 1) plane", "log₁₀ D, with D in m²/s": {"100 °C": {"r²SCAN": -11.5, "r²SCAN+rVV10": -11.7, "PBEsol": -11.3, "RPBE": -10.8}, "400 °C": {"r²SCAN": -9.6, "r²SCAN+rVV10": -9.6, "PBEsol": -9.4, "RPBE": -9.1}, "800 °C": {"r²SCAN": -8.7, "r²SCAN+rVV10": -8.7, "PBEsol": -8.5, "RPBE": -8.4}}, "activation energy at 400 °C, eV": {"r²SCAN": 0.32, "r²SCAN+rVV10": 0.33, "PBEsol": 0.3, "RPBE": 0.27}, "log₁₀ D₀ at 400 °C, with D₀ in m²/s": {"r²SCAN": -7.1, "r²SCAN+rVV10": -7.1, "PBEsol": -7.1, "RPBE": -7.1}}, "log₁₀ of the permeability in the fastest direction, in atoms m⁻¹ s⁻¹": {"under He": {"100 °C": {"r²SCAN": -56.9, "r²SCAN+rVV10": -56.8, "PBEsol": -52.8, "RPBE": -55.7}, "400 °C": {"r²SCAN": -24.3, "r²SCAN+rVV10": -24.3, "PBEsol": -22.1, "RPBE": -23.7}, "800 °C": {"r²SCAN": -9.2, "r²SCAN+rVV10": -9.2, "PBEsol": -7.8, "RPBE": -8.8}}}}, "the lowest form, in r²SCAN": {"form": "The guest lies 1.43 Å from the nearest site, which is one of Si.", "guest's nearest atoms' distances, Å": {"V": [1.7], "Si": [1.89, 1.89]}, "guest's Bader charge, e": -0.19, "guest's Bader volume, Å³": 3.7, "quanta of the guest's vibrations, meV": [66, 87, 93], "relaxation volume, Å³": 8.5, "strain energy of the fixed cell, eV": 0.02, "atoms around the guest (x y z from it, Å)": "V -0.85 1.47 0.00; Si 1.89 0.07 -0.09; Si -1.00 -1.60 0.09; Si -0.84 0.09 -2.16; Si 0.35 0.78 2.16; Si 0.34 -1.79 2.10; Si 1.38 -1.19 -2.10; V -1.94 -0.54 2.10; V 1.44 1.41 -2.10; V 1.46 -2.53 0.00; Si -3.11 0.06 -0.01; Si 1.50 2.72 0.01; V 2.60 -0.56 2.11; V -0.82 -2.53 -2.11"}, "the highest saddle for travel along [0 0 1], in r²SCAN": {"on a hop in which": "the guest moves 1.62 Å", "form": "The guest lies 1.26 Å from the nearest site, which is one of Si.", "guest's nearest atoms' distances, Å": {"V": [1.58], "Si": [1.84]}, "guest's Bader charge, e": -0.17, "guest's Bader volume, Å³": 3.6, "quanta of the guest's vibrations across the path, meV": [56, 139], "relaxation volume, Å³": 9.3, "strain energy of the fixed cell, eV": 0.03, "atoms around the guest (x y z from it, Å)": "V -1.37 -0.79 0.00; Si 1.59 0.92 0.00; Si 1.05 -2.09 -0.01; Si -1.29 1.96 0.01; V 1.10 -0.70 -2.12; V -0.06 1.30 2.12; Si -0.09 -1.41 2.11; Si -1.26 0.63 -2.11; Si 2.19 -0.05 2.13; Si 1.05 1.92 -2.13; Si -1.17 -2.04 -2.12; Si -2.35 0.00 2.12; V 3.35 -0.70 0.00; V 1.07 3.25 0.00"}, "the highest saddle for travel in all three dimensions, in r²SCAN": {"on a hop in which": "the guest moves 2.38 Å", "form": "The guest lies 1.48 Å from the nearest site, which is one of Si.", "guest's nearest atoms' distances, Å": {"V": [1.62], "Si": [1.92, 2.01]}, "guest's Bader charge, e": -0.2, "guest's Bader volume, Å³": 3.7, "quanta of the guest's vibrations across the path, meV": [75, 122], "relaxation volume, Å³": 9.8, "strain energy of the fixed cell, eV": 0.03, "atoms around the guest (x y z from it, Å)": "V 0.51 -1.32 -0.79; Si 0.71 0.22 1.77; Si 0.53 1.73 -0.88; Si -1.99 0.13 -0.78; V -1.82 -1.24 1.39; Si -1.79 1.35 1.39; Si 2.72 0.12 -0.73; Si 0.44 -2.53 1.40; V -0.65 0.75 -2.82; V 0.48 2.70 1.39; Si -1.76 -2.54 -0.72; V 2.73 -1.20 1.39; Si 1.62 -0.52 -2.84; V -1.80 2.71 -0.72; Si 2.78 1.42 1.36; Si -0.67 -1.91 -2.85"}, "path": {"about": "These hops can be repeated without end, with any steps between forms that differ by under 0.35 Å, which are taken to have no barrier and aren't listed. Energies here are r²SCAN's with the quicker settings, which can be 0.1 eV or more off, over form A, which is the lowest. A form with no energy wasn't fully relaxed in DFT, and its shape may be a learned potential's. A is in none of these hops, so the barrier includes their forms' height over it, and reaching them from A may cost more.", "forms": {"A": {"energy, eV": 0.0, "form": "The guest lies 1.43 Å from the nearest site, which is one of Si.", "guest's nearest atoms' distances, Å": {"V": [1.7], "Si": [1.89, 1.89]}}, "B": {"energy, eV": 0.05, "form": "The guest lies 1.5 Å from the nearest site, which is one of Si.", "guest's nearest atoms' distances, Å": {"V": [1.71, 1.84], "Si": [1.99, 2.19]}}}, "hops": [{"from": "B", "to": "B", "in which": "the guest moves 1.62 Å", "top, eV": 0.1}]}, "notes_on_the_results": {"doubts": ["With zero-point energies the barrier is under 2 kT at 400 °C, so the diffusivities are only rough."]}, "run_times": ["a perfect crystal, relaxed in r²SCAN in VASP, 4 runs (1 to 9 atoms): 64 to 695 s each on 32 vCPUs (AMD EPYC, Intel Xeon).", "a perfect crystal, relaxed in PBEsol in VASP, 3 runs (1 to 9 atoms): 35 to 189 s each on 32 vCPUs (AMD EPYC, Intel Xeon).", "a perfect crystal, relaxed in RPBE in VASP, 3 runs (1 to 9 atoms): 33 to 356 s each on 32 vCPUs (AMD EPYC, Intel Xeon).", "a perfect crystal, relaxed in r²SCAN+rVV10 in VASP, 3 runs (1 to 9 atoms): 77 to 387 s each on 32 vCPUs (AMD EPYC).", "a reference gas, relaxed in r²SCAN in VASP, with its vibrations (1 atoms): 48 s on 16 vCPUs (AMD EPYC).", "a reference gas, relaxed in PBEsol in VASP, with its vibrations (1 atoms): 33 s on 16 vCPUs (AMD EPYC).", "a reference gas, relaxed in RPBE in VASP, with its vibrations (1 atoms): 43 s on 16 vCPUs (AMD EPYC).", "a reference gas, relaxed in r²SCAN+rVV10 in VASP, with its vibrations (1 atoms): 65 s on 16 vCPUs (AMD EPYC).", "single points in r²SCAN and r²SCAN+rVV10 in VASP, with Bader charges by critic2, and r²SCAN's levels on the fine mesh, 5 runs (162 to 163 atoms): 4,316 to 10,008 s each on 32 vCPUs (AMD EPYC, Intel Xeon).", "a PBEsol single point in VASP, on the coarse mesh, 5 runs (162 to 163 atoms): 1,178 to 1,830 s each on 16 vCPUs (AMD EPYC).", "a RPBE single point in VASP, on the coarse mesh, 5 runs (162 to 163 atoms): 1,281 to 1,954 s each on 16 vCPUs (AMD EPYC, Intel Xeon).", "a search for forms and paths with the learned potential PET-MAD-S 1.6, which only proposes structures (163 atoms): 1,236 s on 8 vCPUs (AMD EPYC).", "a search for forms and paths with the learned potential PET-OMAD-S 1.0, which only proposes structures (163 atoms): 675 s on 8 vCPUs (AMD EPYC).", "the choice of the next runs, with any further paths from the learned potential PET-MAD-S 1.6, 4 runs: 2 s each on 4 vCPUs (AMD EPYC, Intel Xeon).", "a r²SCAN single point in VASP, to screen a proposed structure, 21 runs (163 atoms): 1,023 to 2,518 s each on 16 vCPUs (AMD EPYC, Intel Xeon).", "a r²SCAN relaxation in VASP, with the guest's force constants, 3 runs (163 atoms): 4,200 to 5,271 s each on 32 vCPUs (AMD EPYC, Intel Xeon).", "a r²SCAN search for a saddle in VASP, with the guest's force constants and a descent to its ends, 3 runs (163 atoms): 3,135 to 9,956 s each on 32 vCPUs (AMD EPYC).", "PBEsol single points in VASP, with and without spin, 2 runs (163 atoms): 3,155 to 5,995 s each on 16 vCPUs (AMD EPYC, Intel Xeon)."]}